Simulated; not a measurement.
{"series": "Selective deposition: MoO₂Br₂ [dibromodioxomolybdenum] on a layer of each inhibitor on amorphous Si₃N₄ with 4.3 NH₂ and 4.3 NH per nm²", "what_changes": "the inhibitor", "about": "These values are gathered from the members' own records, and the series may have further members that aren't given here. A pair of members is compared in the methods that have both. The methods disagree on it if two put it in opposite orders, each by more than any stated margin, and it's otherwise too close to tell if one is within that margin. Signs are counted likewise. A percentage is null where the mean size is within the margin. Agreement between methods doesn't show that they're right.", "quantities": [{"quantity": "the whole precursor's adsorption energy on the full layer, in eV", "methods_and_checks": ["Plane-wave PAW DFT on slabs in the DFT code. Learned potentials proposed the structures, r²SCAN+rVV10 converged them, and any other method is a single point on those. Energies have no zero-point terms. Each member has the fastest of its searched reactions, by transition-state theory at 250 °C and 10 Pa, so the sort can change along the series. A product can fall back until its by-product leaves, or until a further step uses it up, which is assumed to take a second. An H atom that splits off an arriving molecule on a metal is assumed not to return. The layer is one packing in a small periodic cell, on an ideal slab, and a missing molecule repeats in every cell. A real layer has a range of gaps, and boundaries and dirt, and can spread aside to make room. A co-reactant can also change it, as by hydrolysing a silane's remaining ligands. So these numbers don't say whether a real film grows. No barrier in a layer has been checked against a measurement. Forty cases on layers were searched again, from another seed and with twice the effort. In r²SCAN+rVV10, 76 bound states moved by 0.06 eV on average (5% of the binding), and three were lower by 0.2 to 0.9 eV. 126 reactions' tops moved by 0.15 eV (13% of their mean distance from the gas's level): 12 were lower by 0.2 to 1.3 eV, and 14 higher by 0.2 to 1.0. So the fastest rate at 250 °C moved over a hundredfold on 17 of 75 faces. Both searches share their potentials and their rules for sites, and can miss the same path. These are calculated steps on ideal slabs, and no forecast of whether or where a film grows, even where the methods agree. A rule that we built on such steps called 22 of 50 published cases of selective deposition rightly (44%), where always saying “no selectivity” gets 25."], "members": [{"member": "AcOH [acetic acid]", "r²SCAN+rVV10": -0.98, "rev-vdW-DF2": -0.74, "optB88-vdW": -1.01, "HSE06-D3(BJ)": -1.14}, {"member": "Hacac [acetylacetone (enol)]", "r²SCAN+rVV10": -1.0, "rev-vdW-DF2": -0.82, "optB88-vdW": -0.99, "HSE06-D3(BJ)": -1.02}], "agreement": {"margin": 0.1, "all methods": {"on_each_member's_sign": {"agree": 2, "disagree": 0}, "on_each_pair's_order": {"agree": 0, "disagree": 0, "too_close_to_tell": 1}}, "rev-vdW-DF2 against r²SCAN+rVV10": {"on_each_member's_sign": {"agree": 2, "disagree": 0}, "on_each_pair's_order": {"agree": 0, "disagree": 0, "too_close_to_tell": 1}, "mean_difference": 0.21, "mean_absolute_difference_as_percent_of_the_mean_size": 21.2, "mean_absolute_difference_in_changes_between_members_as_percent_of_their_mean_size": null}, "optB88-vdW against r²SCAN+rVV10": {"on_each_member's_sign": {"agree": 2, "disagree": 0}, "on_each_pair's_order": {"agree": 0, "disagree": 0, "too_close_to_tell": 1}, "mean_difference": -0.01, "mean_absolute_difference_as_percent_of_the_mean_size": 2.0, "mean_absolute_difference_in_changes_between_members_as_percent_of_their_mean_size": null}, "HSE06-D3(BJ) against r²SCAN+rVV10": {"on_each_member's_sign": {"agree": 2, "disagree": 0}, "on_each_pair's_order": {"agree": 0, "disagree": 0, "too_close_to_tell": 1}, "mean_difference": -0.09, "mean_absolute_difference_as_percent_of_the_mean_size": 9.1, "mean_absolute_difference_in_changes_between_members_as_percent_of_their_mean_size": null}}}, {"quantity": "the energy of the fastest reaction's top on the full layer, from the reactants, in eV", "methods_and_checks": ["Plane-wave PAW DFT on slabs in the DFT code. Learned potentials proposed the structures, r²SCAN+rVV10 converged them, and any other method is a single point on those. Energies have no zero-point terms. Each member has the fastest of its searched reactions, by transition-state theory at 250 °C and 10 Pa, so the sort can change along the series. A product can fall back until its by-product leaves, or until a further step uses it up, which is assumed to take a second. An H atom that splits off an arriving molecule on a metal is assumed not to return. The layer is one packing in a small periodic cell, on an ideal slab, and a missing molecule repeats in every cell. A real layer has a range of gaps, and boundaries and dirt, and can spread aside to make room. A co-reactant can also change it, as by hydrolysing a silane's remaining ligands. So these numbers don't say whether a real film grows. No barrier in a layer has been checked against a measurement. Forty cases on layers were searched again, from another seed and with twice the effort. In r²SCAN+rVV10, 76 bound states moved by 0.06 eV on average (5% of the binding), and three were lower by 0.2 to 0.9 eV. 126 reactions' tops moved by 0.15 eV (13% of their mean distance from the gas's level): 12 were lower by 0.2 to 1.3 eV, and 14 higher by 0.2 to 1.0. So the fastest rate at 250 °C moved over a hundredfold on 17 of 75 faces. Both searches share their potentials and their rules for sites, and can miss the same path. These are calculated steps on ideal slabs, and no forecast of whether or where a film grows, even where the methods agree. A rule that we built on such steps called 22 of 50 published cases of selective deposition rightly (44%), where always saying “no selectivity” gets 25."], "members": [{"member": "AcOH [acetic acid]", "note": "MoO₂Br₂ → MoO₂Br₂*, with new covalent bonds.", "r²SCAN+rVV10": -0.08, "rev-vdW-DF2": 0.14, "optB88-vdW": -0.07, "HSE06-D3(BJ)": -0.2}, {"member": "Hacac [acetylacetone (enol)]", "note": "N–H* + MoO₂Br₂ → N–MoO₂Br* + HBr. Somewhere on its path other bonds changed too, or an inhibitor was pushed up.", "r²SCAN+rVV10": 1.43, "rev-vdW-DF2": 1.63, "optB88-vdW": 1.42, "HSE06-D3(BJ)": 1.35}], "agreement": {"margin": 0.1, "all methods": {"on_each_member's_sign": {"agree": 1, "disagree": 1}, "on_each_pair's_order": {"agree": 1, "disagree": 0}}, "rev-vdW-DF2 against r²SCAN+rVV10": {"on_each_member's_sign": {"agree": 1, "disagree": 0, "too_close_to_tell": 1}, "on_each_pair's_order": {"agree": 1, "disagree": 0}, "mean_difference": 0.21, "mean_absolute_difference_as_percent_of_the_mean_size": 27.8, "mean_absolute_difference_in_changes_between_members_as_percent_of_their_mean_size": 1.3}, "optB88-vdW against r²SCAN+rVV10": {"on_each_member's_sign": {"agree": 1, "disagree": 0, "too_close_to_tell": 1}, "on_each_pair's_order": {"agree": 1, "disagree": 0}, "mean_difference": 0.0, "mean_absolute_difference_as_percent_of_the_mean_size": 1.3, "mean_absolute_difference_in_changes_between_members_as_percent_of_their_mean_size": 1.3}, "HSE06-D3(BJ) against r²SCAN+rVV10": {"on_each_member's_sign": {"agree": 1, "disagree": 0, "too_close_to_tell": 1}, "on_each_pair's_order": {"agree": 1, "disagree": 0}, "mean_difference": -0.1, "mean_absolute_difference_as_percent_of_the_mean_size": 13.2, "mean_absolute_difference_in_changes_between_members_as_percent_of_their_mean_size": 2.6}}}, {"quantity": "the whole precursor's adsorption energy on the layer with one molecule missing, in eV", "methods_and_checks": ["Plane-wave PAW DFT on slabs in the DFT code. Learned potentials proposed the structures, r²SCAN+rVV10 converged them, and any other method is a single point on those. Energies have no zero-point terms. Each member has the fastest of its searched reactions, by transition-state theory at 250 °C and 10 Pa, so the sort can change along the series. A product can fall back until its by-product leaves, or until a further step uses it up, which is assumed to take a second. An H atom that splits off an arriving molecule on a metal is assumed not to return. The layer is one packing in a small periodic cell, on an ideal slab, and a missing molecule repeats in every cell. A real layer has a range of gaps, and boundaries and dirt, and can spread aside to make room. A co-reactant can also change it, as by hydrolysing a silane's remaining ligands. So these numbers don't say whether a real film grows. No barrier in a layer has been checked against a measurement. Forty cases on layers were searched again, from another seed and with twice the effort. In r²SCAN+rVV10, 76 bound states moved by 0.06 eV on average (5% of the binding), and three were lower by 0.2 to 0.9 eV. 126 reactions' tops moved by 0.15 eV (13% of their mean distance from the gas's level): 12 were lower by 0.2 to 1.3 eV, and 14 higher by 0.2 to 1.0. So the fastest rate at 250 °C moved over a hundredfold on 17 of 75 faces. Both searches share their potentials and their rules for sites, and can miss the same path. These are calculated steps on ideal slabs, and no forecast of whether or where a film grows, even where the methods agree. A rule that we built on such steps called 22 of 50 published cases of selective deposition rightly (44%), where always saying “no selectivity” gets 25."], "members": [{"member": "AcOH [acetic acid]", "r²SCAN+rVV10": -1.34, "rev-vdW-DF2": -1.07, "optB88-vdW": -1.3, "HSE06-D3(BJ)": -1.49}, {"member": "Hacac [acetylacetone (enol)]", "r²SCAN+rVV10": -1.01, "rev-vdW-DF2": -0.8, "optB88-vdW": -1.05, "HSE06-D3(BJ)": -0.98}], "agreement": {"margin": 0.1, "all methods": {"on_each_member's_sign": {"agree": 2, "disagree": 0}, "on_each_pair's_order": {"agree": 1, "disagree": 0}}, "rev-vdW-DF2 against r²SCAN+rVV10": {"on_each_member's_sign": {"agree": 2, "disagree": 0}, "on_each_pair's_order": {"agree": 1, "disagree": 0}, "mean_difference": 0.24, "mean_absolute_difference_as_percent_of_the_mean_size": 20.4, "mean_absolute_difference_in_changes_between_members_as_percent_of_their_mean_size": 18.2}, "optB88-vdW against r²SCAN+rVV10": {"on_each_member's_sign": {"agree": 2, "disagree": 0}, "on_each_pair's_order": {"agree": 1, "disagree": 0}, "mean_difference": 0.0, "mean_absolute_difference_as_percent_of_the_mean_size": 3.4, "mean_absolute_difference_in_changes_between_members_as_percent_of_their_mean_size": 24.2}, "HSE06-D3(BJ) against r²SCAN+rVV10": {"on_each_member's_sign": {"agree": 2, "disagree": 0}, "on_each_pair's_order": {"agree": 1, "disagree": 0}, "mean_difference": -0.06, "mean_absolute_difference_as_percent_of_the_mean_size": 7.7, "mean_absolute_difference_in_changes_between_members_as_percent_of_their_mean_size": 54.5}}}, {"quantity": "the energy of the fastest reaction's top on the layer with one molecule missing, from the reactants, in eV", "methods_and_checks": ["Plane-wave PAW DFT on slabs in the DFT code. Learned potentials proposed the structures, r²SCAN+rVV10 converged them, and any other method is a single point on those. Energies have no zero-point terms. Each member has the fastest of its searched reactions, by transition-state theory at 250 °C and 10 Pa, so the sort can change along the series. A product can fall back until its by-product leaves, or until a further step uses it up, which is assumed to take a second. An H atom that splits off an arriving molecule on a metal is assumed not to return. The layer is one packing in a small periodic cell, on an ideal slab, and a missing molecule repeats in every cell. A real layer has a range of gaps, and boundaries and dirt, and can spread aside to make room. A co-reactant can also change it, as by hydrolysing a silane's remaining ligands. So these numbers don't say whether a real film grows. No barrier in a layer has been checked against a measurement. Forty cases on layers were searched again, from another seed and with twice the effort. In r²SCAN+rVV10, 76 bound states moved by 0.06 eV on average (5% of the binding), and three were lower by 0.2 to 0.9 eV. 126 reactions' tops moved by 0.15 eV (13% of their mean distance from the gas's level): 12 were lower by 0.2 to 1.3 eV, and 14 higher by 0.2 to 1.0. So the fastest rate at 250 °C moved over a hundredfold on 17 of 75 faces. Both searches share their potentials and their rules for sites, and can miss the same path. These are calculated steps on ideal slabs, and no forecast of whether or where a film grows, even where the methods agree. A rule that we built on such steps called 22 of 50 published cases of selective deposition rightly (44%), where always saying “no selectivity” gets 25."], "members": [{"member": "AcOH [acetic acid]", "note": "N–H* + MoO₂Br₂ → N–MoO₂Br* + HBr.", "r²SCAN+rVV10": -0.07, "rev-vdW-DF2": 0.17, "optB88-vdW": -0.03, "HSE06-D3(BJ)": -0.18}, {"member": "Hacac [acetylacetone (enol)]", "note": "N–H* + MoO₂Br₂ → N–MoO₂Br* + HBr. Its top is a constrained structure, and no saddle. Its products apart lie higher still.", "r²SCAN+rVV10": 0.09, "rev-vdW-DF2": 0.39, "optB88-vdW": 0.13, "HSE06-D3(BJ)": -0.01}], "agreement": {"margin": 0.1, "all methods": {"on_each_member's_sign": {"agree": 0, "disagree": 1, "too_close_to_tell": 1}, "on_each_pair's_order": {"agree": 1, "disagree": 0}}, "rev-vdW-DF2 against r²SCAN+rVV10": {"on_each_member's_sign": {"agree": 0, "disagree": 0, "too_close_to_tell": 2}, "on_each_pair's_order": {"agree": 1, "disagree": 0}, "mean_difference": 0.27, "mean_absolute_difference_as_percent_of_the_mean_size": null, "mean_absolute_difference_in_changes_between_members_as_percent_of_their_mean_size": 37.5}, "optB88-vdW against r²SCAN+rVV10": {"on_each_member's_sign": {"agree": 0, "disagree": 0, "too_close_to_tell": 2}, "on_each_pair's_order": {"agree": 1, "disagree": 0}, "mean_difference": 0.04, "mean_absolute_difference_as_percent_of_the_mean_size": null, "mean_absolute_difference_in_changes_between_members_as_percent_of_their_mean_size": 0.0}, "HSE06-D3(BJ) against r²SCAN+rVV10": {"on_each_member's_sign": {"agree": 0, "disagree": 0, "too_close_to_tell": 2}, "on_each_pair's_order": {"agree": 1, "disagree": 0}, "mean_difference": -0.105, "mean_absolute_difference_as_percent_of_the_mean_size": null, "mean_absolute_difference_in_changes_between_members_as_percent_of_their_mean_size": 6.2}}}]}